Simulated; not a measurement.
{"formula": "Fr2SiSb2", "space_group": "Ibam", "property": "orbital make-up of the electronic states", "method": {"name": "r²SCAN+rVV10, with Löwdin's projections of the states", "program": "our DFT code", "known_error": "In our tests on 61 crystals, our DFT code and VASP agreed within 0.05 eV on a centre and 1 point on a share nine times in ten, but another choice of orbitals often changes a share by 10 to 60% of itself, and typically moves a centre by 0.1 eV, or by 0.3 for an early metal's d and 0.7 for a metal's p."}, "notes": ["Our DFT code projects the states on free atoms' orbitals, made orthogonal by Löwdin's method, and our own script averages over energy, so counts and shares are approximate.", "A shell's centre is the mean energy of the middle 80% of its filled states, over all its element's atoms, and its marks are the means around their 10% and 90% points. Its count includes its share of the bonds, so a formally empty shell has one too.", "Energies are from the valence-band top, and states are counted down to −17 eV. A shell may have gaps between its marks, so its centre is a mean and needn't be a level. Weight in a distant band can pull a mark far out, and the centre too.", "The shares of the highest filled and the lowest empty state are means over any states that are degenerate with them. Those within 0.3 eV can differ, since a flatter band nearby can outweigh that state.", "These states are calculated without spin–orbit coupling, which would split Sb 5p.", "The remaining notes are on the crystal's structure and ground state.", "Nearly all the compounds of Fr from which the hull is built are copies of like elements' compounds, so a missing competing phase is likelier than usual.", "Without spin–orbit coupling, a narrow gap in r²SCAN+rVV10 of a compound of Sb, Te, Hg or Tl can be too wide as well as too narrow."], "caution": "Some of these results are doubtful; see the notes after them.", "values": {"filled_shells": {"Si 3p": {"electrons_per_atom": 2.7, "centre_eV": null, "lower_mark_eV": null, "upper_mark_eV": -1.7}, "Sb 5s": {"electrons_per_atom": 1.7, "centre_eV": -8.7, "lower_mark_eV": -11.2, "upper_mark_eV": -4.6}, "Sb 5p": {"electrons_per_atom": 3.9, "centre_eV": -1.94, "lower_mark_eV": -5.7, "upper_mark_eV": -0.5}}, "shares_within_0.3_eV_of_the_valence_band_top_percent": {"Sb 5p": 94, "the rest": 6}, "shares_within_0.3_eV_of_the_conduction_band_bottom_percent": {"Sb 5p": 40, "Si 3p": 5, "Sb 5s": 1, "the rest": 54}, "shares_of_the_highest_filled_state_percent": {"Sb 5p": 97, "the rest": 3}, "shares_of_the_lowest_empty_state_percent": {"Sb 5p": 30, "Si 3p": 10, "Sb 5s": 4, "the rest": 56}}, "structure": {"cell": {"a": 8.031, "b": 15.446, "c": 7.04}, "sites": [["Fr", "8j", 0.1648, 0.3567, 0], ["Si", "4a", 0, 0, 0.25], ["Sb", "8j", 0.1555, 0.0951, 0]], "relaxed_in": "r²SCAN+rVV10", "starting_structure": "a guess, made by putting other elements into another crystal's structure, with its cell estimated from like compounds, by learned potentials and a fit to DFT's volumes"}, "ground_state": {"method": "r²SCAN+rVV10", "program": "our DFT code", "energy_above_hull_meV_per_atom": 39, "magnetic_order": "none"}, "notes_on_the_results": {"notes": ["Part of Si 3p lies far down, among the s bands, which pull its lower mark down to −9.7 eV, and can pull its centre too, which comes out at −4.10 eV, so neither is given as a value.", "The rest of the states lies in shells that aren't named, such as most elements' outer s, or in no orbital, as between the atoms. At the conduction-band bottom it is so large that the named shells are a poor description. Most metals' empty p shells aren't projected on, so their neighbours' counts and shares take in part of that weight."]}, "run_times": {"this_property": ["Our DFT code, r²SCAN+rVV10 single point with density of states (10 atoms, 5×5×5 k-mesh, 9×9×9 k-mesh for the density of states): 84 s on 16 vCPUs (Intel Xeon)."]}}